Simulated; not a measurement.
{"formula": "La3GeS2", "space_group": "P-3m1", "property": "orbital make-up of the electronic states", "method": {"name": "r²SCAN+rVV10, with Löwdin's projections of the states", "program": "our DFT code", "known_error": "In our tests on 61 crystals, our DFT code and VASP agreed within 0.05 eV on a centre and 1 point on a share nine times in ten, but another choice of orbitals often changes a share by 10 to 60% of itself, and typically moves a centre by 0.1 eV, or by 0.3 for an early metal's d and 0.7 for a metal's p."}, "notes": ["Our DFT code projects the states on free atoms' orbitals, made orthogonal by Löwdin's method, and our own script averages over energy, so counts and shares are approximate.", "A shell's centre is the mean energy of the middle 80% of its filled states, over all its element's atoms, and its marks are the means around their 10% and 90% points. Its count includes its share of the bonds, so a formally empty shell has one too.", "Energies are from the Fermi level, and states are counted down to −12 eV, or −17 for La 5d, Ge 4s, Ge 4p and S 3p. A shell may have gaps between its marks, so its centre is a mean and needn't be a level. Weight in a distant band can pull a mark far out, and the centre too.", "Densities of states are of both spins, and are converged to about 5%, except beside narrow peaks and in dips. Those at the Fermi level are averaged over about 0.1 eV, so beside a steep edge they take in its tail.", "The rest of the states lies in shells that aren't named, such as most elements' outer s, or in no orbital, as between the atoms. Most metals' empty p shells aren't projected on, so their neighbours' counts and shares take in part of that weight.", "The d shell of La is wide enough to take in part of the neighbours' states, so its weight in the filled states and at the Fermi level can be too high.", "The f shell of La is empty in the free atom, so its count is mixed in from other states, and its weight in the filled states and at the Fermi level depends much on the projection."], "caution": "The crystal's structure or ground state is in some doubt; see the notes after the results.", "structure": {"cell": {"a": 4.283, "c": 10.299}, "sites": [["La", "1a", 0, 0, 0], ["La", "2d", "1/3", "2/3", 0.3332], ["Ge", "1b", 0, 0, 0.5], ["S", "2d", "1/3", "2/3", 0.8427]], "relaxed_in": "r²SCAN+rVV10", "starting_structure": "a guess, made by putting other elements into another crystal's structure, and relaxing or resizing it with learned potentials"}, "values": {"filled_shells": {"La 5d": {"electrons_per_atom": 2.0, "centre_eV": null, "lower_mark_eV": null, "upper_mark_eV": -0.4}, "La 4f": {"electrons_per_atom": 0.2, "centre_eV": -2.09, "lower_mark_eV": -4.7, "upper_mark_eV": -0.2}, "Ge 4s": {"electrons_per_atom": 1.3, "centre_eV": -7.3, "lower_mark_eV": -7.5, "upper_mark_eV": -6.7}, "Ge 4p": {"electrons_per_atom": 3.0, "centre_eV": -1.05, "lower_mark_eV": -1.9, "upper_mark_eV": -0.4}, "S 3p": {"electrons_per_atom": 4.6, "centre_eV": -4.35, "lower_mark_eV": -5.0, "upper_mark_eV": -3.9}}, "states_at_the_fermi_level_per_eV_per_atom": 0.4, "mean_states_per_eV_per_atom_in_ranges_from_the_fermi_level": {"−1.5 to 0 eV": 0.72, "−0.3 to 0 eV": 0.37, "0 to 0.3 eV": 0.42, "0 to 1.5 eV": 0.92}, "shares_at_the_fermi_level_percent": {"La 5d": 64, "La 4f": 14, "Ge 4p": 11, "S 3p": 6, "the rest": 5}, "states_at_the_fermi_level_per_eV_per_atom_of_its_element": {"La 5d": 0.51, "La 4f": 0.11, "Ge 4s": 0.002, "Ge 4p": 0.27, "S 3p": 0.07}}, "ground_state": {"method": "r²SCAN+rVV10", "program": "our DFT code", "energy_above_hull_meV_per_atom": 57, "magnetic_order": "none"}, "notes_on_the_results": {"notes": ["Part of La 5d lies far down, among the s bands, which pull its lower mark down to −8.5 eV, and can pull its centre too, which comes out at −2.75 eV, so neither is given as a value.", "Within 1.5 eV of the Fermi level the density of states, per eV and atom and averaged over about 0.1 eV, is highest (2.93) at the upper end of that range. Within 1.5 eV of the Fermi level it is lowest (0.36) at −0.20 eV.", "The remaining notes are on the crystal's structure and ground state.", "The crystal lies 57 meV per atom above another structure of this formula, one built by analogy with a form of Ce₃GeS₂, in space group Immm."]}, "run_times": {"this_property": ["Our DFT code, r²SCAN+rVV10 single point with density of states (6 atoms, 400 k-points, 2,268-point k-mesh for the density of states): 14 s on 16 vCPUs (Intel Xeon)."]}}